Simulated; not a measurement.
{"formula": "YP7", "space_group": "P2_1/c", "property": "Seebeck coefficient against doping and temperature", "of": {"carriers": "electrons"}, "method": {"name": "Boltzmann equation at a constant relaxation time, on r²SCAN's bands with spin–orbit coupling", "program": "The DFT code and BoltzTraP2 26.3.1", "known_error": "In our tests on 18 doped crystals with gaps under 1 eV in r²SCAN, it missed 76 measured coefficients by 24 μV/K in the median, and nine in ten by under 100. Our checks add no k-points between the lines that a note describes, so a value can occasionally be off by several times what they show, above all where many bands cross near an edge, as in a supercell."}, "notes": ["Each mass is that of one parabolic band with as many electrons and the same conductivity or Seebeck coefficient. Those are of the electrons alone, and count the undoped crystal's own among them.", "The values without an axis are for grains of all orientations side by side. In so low a symmetry the axes are the conductivity's principal ones, which are found anew at each doping and temperature.", "While one sign of carrier conducts, the coefficient depends on how the relaxation time changes with energy, and not on its length. The second set of values has scattering in proportion to the density of states, which in doped crystals missed measurements by more, nearly always falling short, and sometimes had the wrong sign.", "The highest power factor is sought among the dopings of 10¹⁷ to 10²¹ per cm³ that give the coefficient the carriers' own sign, and leave the Fermi level within 0.5 eV of the gap.", "Doping only moves the Fermi level in the static crystal's bands, which is crude at 10²¹ per cm³. Phonon drag and polarons are left out, and whether the crystal can be so doped or so heated isn't calculated."], "caution": "Some of these results are doubtful; see the notes after them.", "values": {"net_doping_per_cm3": [1e+18, 1e+19, 1e+20, 1e+21], "seebeck_coefficient_microvolt_per_K": {"300 K": [-564, -366, -171, -40], "600 K": [-614, -438, -243, -75], "900 K": [-185, -423, -285, -105]}, "seebeck_coefficient_with_scattering_by_density_of_states_microvolt_per_K": {"300 K": [-549, -350, -152, -20], "600 K": [-593, -408, -211, -48], "900 K": [-294, -411, -250, -73]}, "seebeck_coefficient_by_axis_microvolt_per_K": {"best conducting": {"300 K": [-560, -362, -168, -36], "600 K": [-621, -433, -237, -68], "900 K": [-354, -444, -277, -95]}, "second": {"300 K": [-577, -378, -177, -53], "600 K": [-558, -445, -249, -90], "900 K": [178, -315, -300, null]}, "third": {"300 K": [-582, -384, -193, -50], "600 K": [-639, -469, -273, -94], "900 K": [null, -428, -313, null]}}, "conductivity_over_relaxation_time_1e18_per_ohm_m_s": {"300 K": [0.032, 0.32, 3.2, 29], "600 K": [0.032, 0.31, 3.1, 27], "900 K": [0.15, 0.33, 2.9, 26]}, "conductivity_over_relaxation_time_by_axis_1e18_per_ohm_m_s": {"best conducting": {"300 K": [0.077, 0.77, 7.6, 63], "600 K": [0.074, 0.72, 7.1, 59], "900 K": [0.27, 0.72, 6.5, 54]}, "second": {"300 K": [0.012, 0.12, 1.2, 12], "600 K": [0.013, 0.12, 1.2, 12], "900 K": [0.11, 0.15, 1.2, 11]}, "third": {"300 K": [0.0082, 0.082, 0.86, 11], "600 K": [0.01, 0.098, 1.0, 11], "900 K": [0.058, 0.12, 1.1, 11]}}, "undoped_seebeck_coefficient_microvolt_per_K": {"600 K": -61, "900 K": -101}, "undoped_seebeck_coefficient_with_scattering_by_density_of_states_microvolt_per_K": {"600 K": -238, "900 K": -233}, "undoped_seebeck_coefficient_by_axis_microvolt_per_K": {"best conducting": {"600 K": -340, "900 K": -296}, "second": {"600 K": 437, "900 K": 252}, "third": {"600 K": null, "900 K": null}}, "undoped_conductivity_over_relaxation_time_1e18_per_ohm_m_s": {"600 K": 0.0073, "900 K": 0.14}, "undoped_conductivity_over_relaxation_time_by_axis_1e18_per_ohm_m_s": {"best conducting": {"600 K": 0.013, "900 K": 0.24}, "second": {"600 K": 0.0067, "900 K": 0.12}, "third": {"600 K": 0.0025, "900 K": 0.057}}, "undoped_carriers_of_each_sign_per_cm3": {"600 K": 1.3e+17, "900 K": 2.8e+18}, "fermi_level_above_the_conduction_band_bottom_eV": {"300 K": [-0.11, -0.05, 0.02, 0.21], "600 K": [-0.27, -0.15, -0.02, 0.2], "900 K": [-0.35, -0.26, -0.08, 0.18]}, "conductivity_mass_in_electron_masses": {"300 K": [0.87, 0.87, 0.87, 0.98], "600 K": [0.9, 0.9, 0.91, 1.0], "900 K": [0.96, 0.96, 0.97, 1.1]}, "seebeck_mass_in_electron_masses": {"300 K": [1.7, 1.7, 1.6, 1.4], "600 K": [1.5, 1.5, 1.5, 1.3], "900 K": [1.4, 1.4, 1.4, 1.3]}, "highest_power_factor_over_relaxation_time_1e10_W_per_m_K2_s": {"300 K": 9.5, "600 K": 22, "900 K": 33}, "doping_at_that_power_factor_per_cm3": {"300 K": 1e+20, "600 K": 3e+20, "900 K": 4e+20}, "seebeck_coefficient_at_that_power_factor_microvolt_per_K": {"300 K": -159, "600 K": -157, "900 K": -166}, "gap_of_these_bands_eV": 0.77}, "structure": {"cell": {"a": 6.787, "b": 11.562, "c": 10.046, "beta": 128.75}, "sites": [["Y", "4e", 0.1107, 0.152, 0.2166], ["P", "4e", 0.1653, 0.0131, 0.5052], ["P", "4e", 0.2545, 0.5969, 0.6713], ["P", "4e", 0.2834, 0.72, 0.2503], ["P", "4e", 0.3064, 0.1905, 0.0282], ["P", "4e", 0.3068, 0.0321, 0.9092], ["P", "4e", 0.3066, 0.6619, 0.0494], ["P", "4e", 0.361, 0.1155, 0.738]], "relaxed_in": "r²SCAN", "starting_structure": "a guess, made by putting other elements into another crystal's structure, and relaxing or resizing it with learned potentials"}, "ground_state": {"method": "r²SCAN", "program": "dft", "energy_above_hull_meV_per_atom": 49, "magnetic_order": "none"}, "notes_on_the_results": {"notes": ["The undoped crystal's own electrons and holes change the coefficient by 10 μV/K or more up to 10¹⁸ per cm³ at 600 K and up to 10¹⁹ at 900 K, and the second set's often at heavier doping and lower temperature too. Those values hang on the gap, and on giving electrons and holes the same relaxation time. r²SCAN usually makes a gap too narrow. HSE06 gives these bands a gap of 1.14 eV.", "The bands have a gap of 0.77 eV, against a gap of 0.77 eV without spin–orbit coupling.", "Within 0.3 eV of their bottom, the conduction bands have minima at the zone-boundary point k = (0.5, 0, 0) (one valley). Here k is in the reciprocal axes of the conventional cell. Valleys with a barrier of under 15 meV between them count as one. Where two bands cross, the interpolation can make the crossing look like a valley.", "The sums count the calculated bands' states within 1.2 eV of the band edges, with BoltzTraP2's limit on the Fermi function's argument (fd._FD_XMAX) set to 60. For the second set, our script finds the mean squared velocity at each energy in bins of 0.005 meV, on up to eight randomly shifted k-meshes.", "BoltzTraP2 interpolated the bands from 635 k-points that symmetry leaves distinct, and misses further points near the edges by about 2 meV. The crystal's lattice planes lie up to 11.6 Å apart, so each k-point near a band edge was put on a line of 12 across the zone, at right angles to those planes. As a check, the sums were repeated with lines of half as many, and with a Fourier series that is smoother from one line to the next, each time with other random shifts. That changes the given tables of Seebeck coefficients and conductivities by 3% or less, with a coefficient's size taken as at least 86 μV/K and at most 500. Any that it changes by over 5%, or doesn't give, is null, as is an axis's coefficient wherever its conductivity is. So is any mass or power factor that rests on one, or itself changes by over 10%, or whose best doping isn't settled.", "The undoped values hang on the gap, and the coefficient above all on the assumption that electrons and holes have the same relaxation time. At 300 K so few carriers cross the gap that they aren't given.", "The remaining notes are on the crystal's structure and ground state.", "At its size, the gap in r²SCAN is typically 20 to 40% too narrow, by our tests, and can be under half the real one."]}, "run_times": {"this_property": ["r²SCAN+SOC single point with band energies, 4 runs (32 atoms, 36 k-points): from 47 s (bands at 26 k-points) to 4.0 min (bands at 164 k-points) on 16 vCPUs, summing to 8.0 min.", "r²SCAN+SOC single point with band energies, 2 runs (32 atoms, 36 k-points, bands at 124 k-points): 2.5 to 3.2 min each on 16 vCPUs (Intel Xeon).", "BoltzTraP2, band interpolation and Boltzmann transport, 3 runs (32 atoms, 16 bands): from 11 s (635 irreducible k-points) to 15 s (498 irreducible k-points) on 4 vCPUs (Intel Xeon), summing to 38 s.", "BoltzTraP2, band interpolation and search for valleys (32 atoms, 16 bands, 393 irreducible k-points): 2 s on 4 vCPUs (Intel Xeon).", "Together these used 3.7 vCPU-hours."]}}